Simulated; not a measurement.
{"formula": "Y5TiN6", "space_group": "C2/m", "property": "pair of antisites", "of": {"defect": "Ti and Y on each other's sites", "charge": 0}, "method": {"name": "r²SCAN supercell, relaxed in a fixed cell", "program": "dft", "known_error": "It wasn't checked against measurement; in our tests larger cells changed it by up to 0.52 eV, and may change it by more where the two atoms aren't neighbours or leave their sites."}, "notes": ["Two nearby atoms of unlike elements, from among Ti and Y, were exchanged in a supercell of 60 atoms that repeats every 9.6 Å, and all atoms were relaxed in the fixed cell.", "An element's sites are numbered in the order in which the structure lists them."], "structure": {"cell": {"a": 5.856, "b": 10.136, "c": 5.849, "beta": 109.52}, "sites": [["Y", "2a", 0, 0, 0], ["Y", "4g", 0, 0.3352, 0], ["Y", "4h", 0, 0.1668, 0.5], ["Ti", "2d", 0, 0.5, 0.5], ["N", "4i", 0.2657, 0, 0.7388], ["N", "8j", 0.2358, 0.3434, 0.7376]], "relaxed_in": "r²SCAN", "starting_structure": "a guess, made by putting other elements into a known structure and scaling its cell"}, "values": {"energy_to_exchange_two_nearby_atoms_eV": -0.15}, "ground_state": {"method": "r²SCAN", "program": "dft", "energy_above_hull_meV_per_atom": 83, "magnetic_order": "none"}, "notes_on_the_results": {"notes": ["The cheapest pair is Ti–Y2 (3.37 Å), whose exchange takes −0.15 eV. Since that is below zero, the crystal is lower with some atoms exchanged than in this order.", "The mean distance to the atoms that were nearest to each site goes from 2.26 to 2.41 Å with Y on Ti's site (6 N) and from 2.43 to 2.31 Å with Ti on Y2's site (6 N, which end at 1.97 to 3.01 Å). Those atoms are each site's nearest before the swap, and needn't be so afterwards. The distances that shorten by 0.4 Å or more, to under 3.6 Å, are 1 N–Ti from 2.54 to 2.04 Å, 2 N–N from 3.49 to 3.02 Å and 1 N–N from 3.56 to 3.12 Å.", "A learned potential (PET-OMat) gave DFT its first guesses. It also pushed the atoms around this pair to look for other minima, and the lowest that it reached in that way led DFT to a higher form. Also relaxed: Ti–Y1 (3.38 Å), 0.01 eV higher; Ti–Y2 (3.37 Å) from a pushed guess, 0.09 eV higher; Ti–Y3 (3.38 Å), 0.18 eV higher. Part of that comparison is only on the relaxation's coarser k-points.", "The remaining notes are on the crystal's structure and ground state.", "The ground state's Fermi level lies about 1.1 eV above a gap of about 0.3 eV, with 1 electron between them for every 12 atoms."]}, "run_times": {"this_property": ["The learned potential PET-OMat, relaxations of a supercell with an antisite pair (60 atoms, 3 defect positions): 48 s on 16 vCPUs (AMD EPYC).", "r²SCAN relaxation in a fixed cell, 5 runs (60 atoms, 24 k-points): from 80 s (7 steps) to 1.9 min (5 steps) on 16 vCPUs (Intel Xeon), summing to 7.4 min.", "r²SCAN single point, 13 runs: from 42 s (60 atoms, 24 k-points, spin-polarised) to 4.7 min (60 atoms, 180 k-points) on 16 vCPUs (Intel Xeon), summing to 28 min.", "r²SCAN single point (12 atoms, 120 k-points): 15 s on 4 vCPUs (Intel Xeon).", "Together these used 9.7 vCPU-hours.", "Its runs, timed or not, include those on the perfect crystal."]}}